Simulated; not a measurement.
{"film": "amorphous In–Ga–Sn–Zn oxide (In:Ga:Sn:Zn = 2:1:1:2)", "defect": "an oxygen vacancy", "series": "Oxygen vacancies in amorphous In–Ga–Sn–Zn oxide (In:Ga:Sn:Zn = 2:1:1:2), from site to site", "method": "Plane-wave PAW DFT in our DFT code, at the one k-point (¼, ¼, ¼) and at the film's own fixed lattice. r²SCAN found the structures, with the middle of a smooth cutoff at 330 eV in the searches and then at 540 eV. HSE06, DD-PBE0 and HISS are single points at those structures, at 510 eV. DD-PBE0 has 1/ε∞ = 0.259 of exact exchange, by the film's calculated ε∞, and HISS is a double range-separated hybrid. An even number of electrons was relaxed without spin, and then tested for a lower magnetic state in r²SCAN, but in the hybrids only at saddles with a narrow gap. \"HSE06, relaxed\" is no single point, but has each structure converged again in HSE06. At each charge DFT relaxed starting structures about the site, and for a full shell that stayed there a learned potential proposed more. The lowest form at the site was taken, which needn't be the lowest in the cell. Where hops were searched, it then settled, step by step, into any lower minimum that it reaches with its electrons kept, either over less than 0.2 eV or, if that minimum is no hop away, by a way no higher than its lowest hop. Values are for the settled form unless they say otherwise. A vacancy lies at that O site of the perfect film which is left over when all O are matched to those by the least movement, so it can move while trapped electrons stay on some of the same metals. An ionised one often settles at another site, and its main level then includes that move. Annealing, which wasn't done, would let an ionised one find lower sites and the glass close up further about it, and so raise its levels. Where no other start held two electrons, some moved metals or an O by 1 to 3 Å to make room for them, and how fast such a form arises is unknown. A hop moves an O or H by over 1.5 Å to another site, or changes what an H is bonded to. It keeps any trapped electrons at every minimum and saddle on its way, and in r²SCAN has a barrier back of at least 0.15 eV. Its barrier is r²SCAN's highest saddle over the start, with no zero-point energy or correction for images. Where it has several, those within 0.1 eV of that one were tested too, and some lower ones, as where its prefactor is large. Its rate adds the waiting time over any of them that lengthens the wait by a quarter or more in some method. An untested one may still be the slowest. A rate is along that one way, and counts no time in any minimum but the start. A hop's end may fall further. A single hop may be undone, so these aren't the activation energies of diffusion. Climbing-image nudged elastic bands (NEBs) ran towards the likeliest neighbouring minima. A saddle was sought at each hump, and any that converged was relaxed down both sides, until saddles, or NEBs with no hump, joined the two ends, or a few rounds had run. The lowest hops found are given, with each sort of end in turn. Rates are from harmonic transition-state theory with quantum modes and no thermal expansion, times Skodje and Truhlar's tunnelling factor for a parabolic barrier. A prefactor is one saddle's rate divided by exp(−barrier/kT), so it includes the zero-point energy, which the barrier leaves out. Every method's rate has r²SCAN's prefactor, in which any other mode within 15 cm⁻¹ of zero counts as 15. The modes are the whole cell's, at the lower cutoff. Structures and charges are r²SCAN's. A metal counts as bonded to O and to H within 2.65 and 2.45 Å for In, 2.35 and 2.2 Å for Ga, 2.6 and 2.35 Å for Sn and 2.5 and 2.25 Å for Zn. A bond to O is broken or made if it passes that by 0.15 Å on both sides. Coordinates are in Å from the O, the vacant site, the H or the middle of two H.", "film's_making": "The film is modelled by 6 cubic and periodic cells of 145 atoms, with no surface and no hydrogen of their own. They're fully oxidised (In at +3, Ga at +3, Sn at +4, Zn at +2), so no cation dopes them, and they have no carriers. A learned potential cooled each from a melt, at 30 K/ps from 1,900 to 700 K, at no pressure. Its cations began mixed at random, and cells so small can't show whether they would separate. 1 more of this film's cells was dropped for beginning to crystallise. r²SCAN relaxed the cells to zero pressure, though a cube keeps a shear stress, mostly of 1 to 2 GPa, and aged them: it put a vacancy (neutral, and +2) or a proton at each O, or a hydride beside each metal atom, relaxed, undid that and relaxed again, and kept forms that were over 0.04 eV lower with no O–O or metal–metal bond. A wider search can still find lower ones. A sputtered or ALD film isn't made so, and its structure may differ.", "known_errors": "A random sample of defects was repeated, across some tens of amorphous oxides of In or Sn with various other cations. At the same structures, 55 r²SCAN barriers differed in VASP by 0.04 eV (root mean square; 5% of their mean). Against the RPA at the same structures, 227 barriers differed by 14% of their mean in r²SCAN, 8% in HSE06, 7% in DD-PBE0 and 18% in HISS (root mean squares). On average r²SCAN's were 7% lower, and HISS's 7% higher. The following tests are of the same methods in amorphous In–Ga–Zn oxides, and not in this film. At 34 sites r²SCAN's search was repeated with twice the effort and another seed. Of their 50 lowest barriers, 37 stayed within 0.05 eV. The rest moved by a median of 24%, and three several-fold, mostly as the defect began in another form. At the full cutoff and with opposite finite differences, 12 hops' r²SCAN prefactors moved by 0.08 of a decade (root mean square; 20%), but the harmonic approximation itself wasn't tested. Converged again in cells eight times as large, in r²SCAN at the lower cutoff, 61 barriers moved by 0.10 eV (root mean square; 12% of their mean), and most where the defect rearranges the film widely. Nine more had saddles whose filled level lay over r²SCAN's conduction edge or within 0.3 eV of it, and at least four of those ionised. Even with their electrons kept at the defect, the nine fell by 25% on average (17% in HSE06 at those structures), and two by over 75%. ", "lab_check": "Nothing that this method gives for defects in this film has been checked against measurements. Against six measured amorphous oxides with Sn or Mg, HSE06's gaps were on average 31% too narrow, and HISS's and DD-PBE0's 12 and 15% off (root mean squares). What follows is of the same method in oxides of In, Ga and Zn alone. We found no measured barrier or rate that is known to be this defect's, so these values are unchecked. Models of films' anneals and transistors' drift that were built on like calculations have missed their tests against measurements.", "cell": {"atoms": "In20 Ga10 Sn10 Zn20 O85", "side_Å": 12.19, "film's_density_g/cm³": 6.36}, "site": "cell 3, site 78 (GaSnZn), an O that was chosen at random, apart from its cell's others, but its defect then led to a lower form of the cell, in which it needn't be a typical one", "charges": [{"charge": "+2", "start": {"vacant_O_site_in_the_perfect_film": {"its_metals_(and_how_many_O_each_has)": "Ga at 1.91 Å (4 O), Sn at 2.03 Å (6 O), Zn at 2.07 Å (4 O)", "Bader_charge_e": -1.3, "electron's_potential_energy_over_the_mean_at_O_eV": -0.08}}, "search": "13 relaxations at neighbouring places, 24 NEBs and 26 saddles", "hops": [{"hop": "the vacancy moves", "saddles_on_the_way": 1, "film's_change": {"furthest_move": "O by 1.78 Å", "move_over_0.5_Å": "2 O and 1 Zn", "bonds_broken": "2 Zn–O", "bonds_made": "1 Sn–O"}, "saddle": {"its_unstable_mode_moves_most": "O", "moving_O's_metals": "Zn at 1.86 Å (4 O), Zn at 1.90 Å (4 O), Zn at 2.07 Å (4 O)", "atoms_within_3.5_Å_of_the_moving_O_xyz": "O 0.00 0.00 0.00; Zn -0.83 0.58 -1.56; Zn -0.54 0.28 1.80; Zn 0.51 -1.94 -0.51; O 2.20 -1.04 -1.08; Sn 2.88 0.17 0.38; O 0.07 -0.86 -2.83; O 2.14 -0.60 2.08; O -2.62 -0.02 1.66; O 0.50 -3.01 1.11; Zn -2.94 -1.47 0.44; O -0.46 -1.22 3.08; O 0.43 1.51 3.03", "imaginary_wavenumber_cm⁻¹": 59}, "end": {"metals_about_the_emptied_site": "Zn4"}, "end_over_the_start_eV": {"r²SCAN": -0.04, "HSE06": -0.05, "DD-PBE0": -0.05, "HISS": -0.1}, "barrier_eV": {"r²SCAN": 0.32, "HSE06": 0.32, "DD-PBE0": 0.32, "HISS": 0.33}, "barrier's_range_across_methods": {"eV": 0.01, "percent_of_their_mean": 3}, "zero-point_change_eV": 0.01, "rates": {"100 °C": {"prefactor_THz": 0.81, "log10_of_the_rate_per_second": {"r²SCAN": 7.6, "HSE06": 7.6, "DD-PBE0": 7.5, "HISS": 7.5}, "range_in_decades": 0.1}, "250 °C": {"prefactor_THz": 0.89, "log10_of_the_rate_per_second": {"r²SCAN": 8.9, "HSE06": 8.9, "DD-PBE0": 8.8, "HISS": 8.8}, "range_in_decades": 0.1}, "400 °C": {"prefactor_THz": 0.93, "log10_of_the_rate_per_second": {"r²SCAN": 9.6, "HSE06": 9.6, "DD-PBE0": 9.5, "HISS": 9.5}, "range_in_decades": 0.1}}}, {"hop": "the vacancy moves", "saddles_on_the_way": 2, "at_the_highest": "a rearrangement on the way", "film's_change": {"furthest_move": "O by 2.42 Å", "move_over_0.5_Å": "3 O and 1 Ga", "bonds_broken": "3 In–O and 2 Ga–O", "bonds_made": "1 In–O, 1 Ga–O and 1 Sn–O"}, "saddle": {"its_unstable_mode_moves_most": "Ga", "moving_O's_metals": "Sn at 2.02 Å (5 O), In at 2.15 Å (7 O), Ga at 2.29 Å (4 O), In at 2.42 Å (6 O)", "atoms_within_3.5_Å_of_the_moving_O_xyz": "O 0.00 0.00 0.00; Sn -0.53 -1.67 1.00; In 0.59 -0.08 -2.07; Ga -1.18 1.96 0.10; In 1.80 0.92 1.33; O 0.48 -0.63 2.49; O -1.08 1.75 -1.67; O 0.32 2.44 1.01; O 0.80 -2.26 -1.75; O -1.38 -2.87 -0.36; O 1.10 -2.90 1.01; O 2.92 -0.94 1.49; O -1.25 -0.55 -3.14; O -2.70 1.91 1.11", "imaginary_wavenumber_cm⁻¹": 109}, "end": {"metals_about_the_emptied_site": "In3GaZn"}, "end_over_the_start_eV": {"r²SCAN": -1.13, "HSE06": -1.24, "DD-PBE0": -1.24, "HISS": -1.35}, "barrier_eV": {"r²SCAN": 0.33, "HSE06": 0.36, "DD-PBE0": 0.37, "HISS": 0.45}, "barrier's_range_across_methods": {"eV": 0.12, "percent_of_their_mean": 33}, "zero-point_change_eV": -0.03, "other_saddles_that_slow_it": [{"over_r²SCAN's_highest_eV": {"r²SCAN": -0.02, "HSE06": -0.04, "DD-PBE0": -0.04, "HISS": -0.07}, "imaginary_wavenumber_cm⁻¹": 109, "zero-point_change_eV": -0.01, "prefactor_THz": {"100 °C": 3.5, "250 °C": 3.5, "400 °C": 3.4}}], "rates": {"100 °C": {"prefactor_THz": 4.4, "log10_of_the_rate_per_second": {"r²SCAN": 8.0, "HSE06": 7.7, "DD-PBE0": 7.6, "HISS": 6.5}, "range_in_decades": 1.5}, "250 °C": {"prefactor_THz": 4.0, "log10_of_the_rate_per_second": {"r²SCAN": 9.2, "HSE06": 9.0, "DD-PBE0": 8.9, "HISS": 8.2}, "range_in_decades": 1.0}, "400 °C": {"prefactor_THz": 3.8, "log10_of_the_rate_per_second": {"r²SCAN": 9.9, "HSE06": 9.7, "DD-PBE0": 9.7, "HISS": 9.1}, "range_in_decades": 0.8}}, "notes": ["Its rates count the other saddle given too, while the barrier and the prefactor beside them are those of r²SCAN's highest alone. A height over it is from single points at both saddles, as the search left them, with spin tested only at a narrow gap."]}, {"hop": "the vacancy moves", "saddles_on_the_way": 1, "film's_change": {"furthest_move": "O by 2.66 Å", "move_over_0.5_Å": "3 O and 2 Zn", "bonds_broken": "1 In–O, 1 Ga–O, 1 Sn–O and 3 Zn–O", "bonds_made": "2 Zn–O"}, "saddle": {"its_unstable_mode_moves_most": "O", "moving_O's_metals": "Sn at 1.92 Å (5 O), Zn at 1.97 Å (5 O), Zn at 2.12 Å (5 O)", "atoms_within_3.5_Å_of_the_moving_O_xyz": "O 0.00 0.00 0.00; Sn 1.59 -0.50 -0.95; Zn -1.80 -0.58 0.52; Zn 0.93 0.63 1.80; O -1.16 0.79 2.04; O 2.53 0.22 0.76; O 0.73 -1.89 -2.16; O -2.18 -1.55 -1.27; Zn -0.91 2.58 1.34; O -1.70 -2.02 1.89; O -0.62 3.14 -0.55; O 0.99 2.64 1.92; O 2.76 0.83 -1.87", "imaginary_wavenumber_cm⁻¹": 56}, "end": {"metals_about_the_emptied_site": "Sn2Zn"}, "end_over_the_start_eV": {"r²SCAN": 0.22, "HSE06": 0.22, "DD-PBE0": 0.23, "HISS": 0.23}, "barrier_eV": {"r²SCAN": 0.77, "HSE06": 0.76, "DD-PBE0": 0.76, "HISS": 0.75}, "barrier's_range_across_methods": {"eV": 0.02, "percent_of_their_mean": 3}, "zero-point_change_eV": 0.02, "rates": {"100 °C": {"prefactor_THz": 0.51, "log10_of_the_rate_per_second": {"r²SCAN": 1.3, "HSE06": 1.5, "DD-PBE0": 1.4, "HISS": 1.6}, "range_in_decades": 0.3}, "250 °C": {"prefactor_THz": 0.59, "log10_of_the_rate_per_second": {"r²SCAN": 4.3, "HSE06": 4.5, "DD-PBE0": 4.4, "HISS": 4.5}, "range_in_decades": 0.2}, "400 °C": {"prefactor_THz": 0.63, "log10_of_the_rate_per_second": {"r²SCAN": 6.0, "HSE06": 6.1, "DD-PBE0": 6.1, "HISS": 6.2}, "range_in_decades": 0.2}}}], "notes": ["At the start, relaxing in HSE06 led to another structure, with a move of 0.5 Å, so that has no value."]}, {"charge": "0", "start": {"vacant_O_site_in_the_perfect_film": {"its_metals_(and_how_many_O_each_has)": "Ga at 1.91 Å (4 O), Sn at 2.03 Å (6 O), Zn at 2.07 Å (4 O)", "Bader_charge_e": -1.3, "electron's_potential_energy_over_the_mean_at_O_eV": -0.08}, "trapped_electrons": {"of_the_highest_filled_level": "Sn with 3 O has 32% (and gains 1.11 e)"}}, "search": "14 relaxations at neighbouring places, 21 NEBs and 24 saddles", "ionising": "It can give electrons to the conduction band. In r²SCAN the lowest such way found has its top 0.88 eV over the start. That is only an upper bound, and has no rate, since the band lies well over its true edge at this k-point. That way is lower than any hop that was found at this charge, so in r²SCAN it would probably ionise first.", "hops": [{"hop": "the vacancy moves", "saddles_on_the_way": 1, "film's_change": {"furthest_move": "O by 2.98 Å", "move_over_0.5_Å": "7 O, 3 Zn and 1 Sn", "bonds_broken": "3 In–O, 1 Sn–O and 8 Zn–O", "bonds_made": "1 In–O, 1 Ga–O, 2 Sn–O and 7 Zn–O"}, "saddle": {"its_unstable_mode_moves_most": "O", "moving_O's_metals": "Sn at 1.94 Å (5 O), Zn at 2.01 Å (5 O), Zn at 2.06 Å (5 O)", "atoms_within_3.5_Å_of_the_moving_O_xyz": "O 0.00 0.00 0.00; Sn 1.48 -0.01 -1.25; Zn -1.99 -0.12 0.28; Zn 0.89 1.03 1.54; O -1.34 1.22 1.75; O 2.49 0.83 0.39; Sn -0.02 -2.48 1.36; O -2.33 -0.92 -1.57; O 0.65 -1.28 -2.59; O -2.03 -1.81 1.36; Zn -1.01 -2.35 -2.09; Zn -1.05 3.01 1.00; O 2.98 -1.42 -1.10", "imaginary_wavenumber_cm⁻¹": 151}, "end": {"trapped_electrons": {"of_the_highest_filled_level": "Sn with 5 O has 31% (and gains 1.06 e)"}, "metals_about_the_emptied_site": "Sn2Zn"}, "end_over_the_start_eV": {"r²SCAN": 1.3, "HSE06": 1.16, "DD-PBE0": 1.17, "HISS": 1.17, "HSE06, relaxed": 1.18}, "barrier_eV": {"r²SCAN": 1.8, "HSE06": 1.78, "DD-PBE0": 1.84, "HISS": 2.01, "HSE06, relaxed": 1.83}, "barrier's_range_across_methods": {"eV": 0.23, "percent_of_their_mean": 13}, "zero-point_change_eV": 0.0, "rates": {"100 °C": {"prefactor_THz": 6.9, "log10_of_the_rate_per_second": {"DD-PBE0": -12.0}}, "250 °C": {"prefactor_THz": 7.2, "log10_of_the_rate_per_second": {"DD-PBE0": -4.9}}, "400 °C": {"prefactor_THz": 7.2, "log10_of_the_rate_per_second": {"DD-PBE0": -0.9}}}, "notes": ["At the saddle, in r²SCAN, HSE06, HISS and relaxed HSE06, the highest filled level lies over the conduction edge or within 0.3 eV of it, so in a larger cell the band may take its electrons."]}], "notes": ["The search went on past any minimum in which its electrons stayed on the same two metals, or in the same lone pair of a Sn, Sb or Ge, and counted that as its own site."]}], "note_on_the_runs": "A run of rough relaxations has up to four, with the time of all and the steps of the longest.", "run_times": ["rough r²SCAN relaxations of a search, in our DFT code, 17 runs (144 atoms): 209 to 1,437 s each on 4 vCPUs (AMD EPYC, Intel Xeon).", "rough r²SCAN bands, with their saddles and descents, in our DFT code, 82 runs (144 atoms): 126 to 8,557 s each on 4 vCPUs (AMD EPYC, Intel Xeon).", "r²SCAN saddle search and single point, in our DFT code, 5 runs (144 atoms): 214 to 641 s each on 8 vCPUs (AMD EPYC, Intel Xeon).", "single points in HSE06, DD-PBE0, HISS, with the search for lower states, in our DFT code, 8 runs (144 atoms): 35 to 112 s each on one H100.", "HSE06 saddle search and single point, in our DFT code, 4 runs (144 atoms): 25 to 32 s each on one H100.", "r²SCAN relaxation and single point, in our DFT code, 4 runs (144 atoms): 267 to 365 s each on 8 vCPUs (Intel Xeon).", "HSE06 relaxation and single point, in our DFT code, 4 runs (144 atoms): 23 to 31 s each on one H100.", "the whole cell's rough r²SCAN force constants, by finite differences, in our DFT code, 7 runs (144 atoms): 122 to 149 s each on one H100.", "single points in r²SCAN, HSE06, DD-PBE0, HISS, with the search for lower states, in our DFT code, 2 runs (144 atoms): 47 to 57 s each on one H100."]}